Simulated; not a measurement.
{"formula": "Mg6Ir7Al16", "space_group": "Fm-3m", "property": "plasma frequency and Fermi velocity", "method": {"name": "r²SCAN", "program": "The DFT code and BoltzTraP2 26.3.1", "known_error": "In our tests on 28 metals, its plasma frequencies missed the measured ones by 13% in the median and were mostly too high, most of all in the magnets Fe and FeSn, at 1.7 and 2.6 times the measured."}, "notes": ["BoltzTraP2 interpolated the bands from 286 irreducible k-points. The sums over the Fermi surface are at 300 K, without spin–orbit coupling. The plasma frequency is Drude's, unscreened. All electrons are taken to have one mean free path λ, which isn't calculated. Correlations that make electrons heavier are left out."], "values": {"plasma_frequency_eV": 2.9, "rms_fermi_velocity_1e5_m_per_s": 3.51, "resistivity_times_mean_free_path_1e-16_ohm_m2": 23.9}, "structure": {"cell": {"a": 12.26}, "sites": [["Mg", "24e", 0.3001, 0, 0], ["Ir", "4a", 0, 0, 0], ["Ir", "24d", 0, 0.25, 0.25], ["Al", "32f", 0.1194, 0.1194, 0.1194], ["Al", "32f", 0.3321, 0.3321, 0.3321]], "relaxed_in": "r²SCAN", "starting_structure": "a guess, made by putting other elements into another crystal's structure, and relaxing or resizing it with learned potentials"}, "ground_state": {"method": "r²SCAN", "program": "dft", "energy_above_hull_meV_per_atom": 0, "magnetic_order": "none"}, "notes_on_the_results": {"notes": ["On their own k-mesh, these sums have 0.42 states per eV and atom at the Fermi level."]}, "run_times": {"this_property": ["r²SCAN single point with band energies, 9 runs (29 atoms, 5×5×5 k-mesh): from 10 s (bands at 16 k-points) to 54 s (bands at 320 k-points) on 16 vCPUs (AMD EPYC), summing to 4.1 min.", "BoltzTraP2, band interpolation and Boltzmann transport, 5 runs (29 atoms, 7 bands): from 3 s (16 irreducible k-points) to 5 s (286 irreducible k-points) on 4 vCPUs (Intel Xeon), summing to 19 s.", "Together these used 67 vCPU-minutes."]}}